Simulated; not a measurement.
{"material": "Cmcm ZrSi(010) on I4/mmm Ba₂ZnN₂(001)", "family": "metals on semiconductors and insulators", "design": {"substrate": "Ba2ZnN2", "film": "ZrSi", "fit": 1}, "method": "One abrupt interface between two stoichiometric slabs in vacuum, at 0 K, with the film strained to the substrate. Indices are on the axes of each space group's standard setting. Each crystal was relaxed beforehand in r²SCAN+rVV10 in VASP. The learned potential PET-MAD ranked its faces and endings, and with D3 chose the arrangement, and but for magnetic metals and some other magnets set the film's thinning and inner displacements and each slab's far face, which DFT holds as they are. r²SCAN+rVV10 in our DFT code (PAW, 480 eV, dipole correction) relaxed up to 6 Å on each side of the interface, and the same atoms of each slab alone, for up to three pairs of endings. The values are those of the pair with the highest work of separation less the cost of its two cuts, which is the potential's less what the bare slabs gain in DFT. Band edges are those of the unstrained bulk crystals in HSE06, plus any spin–orbit shift from r²SCAN in VASP, lined up by the atoms' potentials in each slab's middle, and followed to the interface along any field there.", "check_against_measurements": {"summary": "The barriers were compared with published measurements on 249 pairs, whatever face was measured and with a pair's two barriers related by its measured gap, and were 0.45 eV off for electrons and 0.53 for holes (root mean square), with the largest misses on wide gaps. Their differences between two substrates under one metal beat predicting none, though for electrons only narrowly without the gaps of over 5 eV, but those between two metals on one substrate didn't: they were 0.44 eV off against 0.38, though 70% of those measured at 0.2 eV or more had the right sign. The works were compared with those of 62 pairs, mostly from liquid drops on ceramics or glass and then raised by 28% (the median by which the solid metals' calculated surface energies exceed their liquids' measured surface tensions), and were 0.76 J/m² too high on average, most of all on nitrides, SiC and diamond, and their differences were worse than predicting none (1.04 against 0.54 J/m²). The dipole is unchecked. Where two metals' barriers were calculated to differ by 0.65 eV or more, the measured difference was typically a third of that, so a ranking of metals is the calculation's, and may not hold in real contacts. The 25 electron barriers that were calculated at 0.6 eV or less, with 1.5 eV or more for holes, were 0.5 eV too low on average. About a fifth of the library was added after this comparison: most of its magnets, ordered alloys and semimetals, every crystal of over 24 atoms, and those with Pr, Nd or a noble gas. Eleven electron barriers with those metals, seven of them Cr's, were then 0.77 eV off, or 0.43 without Cr on BN, which was 2.2 eV too low. Three more were stopped unfinished.", "properties": {"electron barrier": {"bar": "missed, with an error in a change of substrate of 0.63 eV, against a bar of 0.40 and 1.31 for predicting no change", "least_change_taken_as_resolved": "0.65 eV"}, "hole barrier": {"bar": "missed, with an error in a change of substrate of 0.80 eV, against a bar of 0.40 and 1.71 for predicting no change", "least_change_taken_as_resolved": "0.8 eV"}}, "failed": {"a barrier's change between two metals on one substrate": "an error of 0.44 eV, against a bar of 0.40 and 0.38 for predicting no change", "work of separation": "an error in a change of 1.04 J/m², against a bar of 0.45 and 0.54 for predicting no change"}}, "known_limit": "Against measurements of liquid metals on crystals with a gap, this method's works of separation did worse than predicting no change. They are those of ideal, clean faces, and can be many times the measured ones, above all on diamond, SiC and nitrides. Our DFT code often warns that a k-mesh, which is shifted off Γ, lacks the crystal's symmetry. For 107 bulk crystals with that warning, the HSE06 gaps were within 0.1 eV of VASP's. Its effect on the slabs is untested.", "warnings": ["Nothing tests how far the two crystals would react in time, or whether this interface could be grown. Other faces, endings or oxygen contents can give very different values."], "caution": "Some of these results are doubtful; see the notes after them.", "substrate": {"formula": "Ba2ZnN2", "space_group": "I4/mmm", "lattice_lengths_A": [4.146, 4.146, 12.914], "face": "(001)", "cells_in_the_ending": 1, "outer_planes_before_relaxing": "BaN, Zn at 2.0 Å", "on_the_relaxed_bare_face": "each element's outermost atom lies at a depth of 0.0 Å for Ba, 0.5 Å for N and 2.3 Å for Zn", "hse06_gap_eV": 1.18, "r2scan_rvv10_gap_without_spin_orbit_coupling_eV": 0.67, "spin_orbit_coupling_included": true, "bare_ionisation_energy_eV": 2.25, "bare_electron_affinity_eV": 1.07}, "film": {"formula": "ZrSi", "space_group": "Cmcm", "lattice_lengths_A": [3.763, 9.933, 3.751], "face": "(010)", "cells_in_the_ending": 1, "outer_planes_before_relaxing": "Si, Zr at 0.7 Å, Zr at 2.7 Å", "on_the_relaxed_bare_face": "each element's outermost atom lies at a depth of 0.0 Å for Si and 0.5 Å for Zr", "note": "The lattice lengths are the unstrained crystal's, and the bare levels the strained film's.", "bare_work_function_eV": 4.54}, "fit": "5 cells of ZrSi(010) on 4 of Ba₂ZnN₂(001), with [201] along [010], in 68.7 Å² and 140 atoms; the film is strained by −1.1% and −1.5% in the plane and +0.6% along its normal", "values": {"electron_barrier_eV": 0.98, "hole_barrier_eV": 0.2, "work_of_separation_J_per_m2": 0.86, "shortest_distance_across_A": 3.42, "interface_dipole_eV": 2.49}, "standard_errors": {"electron_barrier_eV": 0.2, "hole_barrier_eV": 0.2, "interface_dipole_eV": 0.2}, "definitions": {"electron_barrier_eV": "The substrate's conduction edge less the Fermi level.", "hole_barrier_eV": "The Fermi level less the substrate's valence edge.", "work_of_separation_J_per_m2": "The energy to part the interface into two relaxed slabs, with the film still strained.", "shortest_distance_across_A": "The shortest distance between an atom of the substrate and one of the film.", "interface_dipole_eV": "How far joining raises the film's levels against the substrate's, from where a common vacuum level puts them.", "standard_errors": "Rough allowances for tied endings, a field in a slab, charge in r²SCAN's bands or a semimetal's gap on the k-mesh. They aren't statistical, and leave out the method's own error."}, "search": ["the learned potential PET-MAD, with D3's dispersion, relaxed 32 placings, and has a work of separation of 0.89 J/m² for this one", "Ba₂ZnN₂ ends, before relaxing and in one cell of its face, in BaN, Zn at 2.0 Å", "ZrSi ends, before relaxing and in one cell of its face, in Si, Zr at 0.7 Å, Zr at 2.7 Å"], "other_endings": [], "bonding": "shortest distance across 3.42 Å (Si–Ba, the film's atom first); contacts within 1.17 times their covalent radii and 0.7 Å of both atoms' shortest: Si–Ba 5.8 per nm² at 3.42–3.62 Å, Zr–Ba 4.4 per nm² at 3.94–4.14 Å", "structure": {"cell_A": [[8.292, 0.0, 0.0], [0.0, 8.292, 0.0], [0.0, 0.0, 53.76]], "symbols": "Ba N Zn N Ba Ba N Zn N Ba Ba N Zn N Ba Ba N Zn N Ba Ba N Zn N Ba Ba N Zn N Ba Ba N Zn N Ba Ba N Zn N Ba Ba N Zn N Ba Ba N Zn N Ba Ba N Zn N Ba Ba N Zn N Ba Ba N Zn N Ba Ba N Zn N Ba Ba N Zn N Ba Ba N Zn N Ba Si Zr Zr Si Si Zr Zr Si Si Zr Zr Si Si Zr Zr Si Si Zr Zr Si Si Zr Zr Si Si Zr Zr Si Si Zr Zr Si Si Zr Zr Si Si Zr Zr Si Si Zr Zr Si Si Zr Zr Si Si Zr Zr Si Si Zr Zr Si Si Zr Zr Si", "substrate_atoms": 80, "positions_from_the_learned_potential_A": [[0.01, 8.29, 6.71], [2.08, 2.07, 7.1], [2.08, 2.07, 8.91], [2.07, 2.08, 10.72], [4.14, 4.14, 10.87], [2.07, 2.07, 13.3], [4.15, 4.15, 13.48], [0.0, 0.0, 15.31], [0.0, 0.0, 17.13], [2.07, 2.07, 17.31], [0.0, 0.0, 19.76], [2.07, 2.07, 19.94], [2.07, 2.07, 21.76], [2.07, 2.07, 23.59], [4.15, 4.15, 23.77], [2.1, 2.08, 26.27], [4.03, 4.2, 26.29], [0.1, 0.26, 28.08], [4.62, 3.37, 29.73], [1.91, 2.89, 30.57], [0.01, 4.14, 6.71], [2.08, 6.22, 7.1], [2.08, 6.22, 8.91], [2.07, 6.22, 10.72], [4.14, 8.29, 10.87], [2.07, 6.22, 13.3], [4.15, 8.29, 13.48], [0.0, 4.15, 15.31], [0.0, 4.15, 17.13], [2.07, 6.22, 17.31], [0.0, 4.15, 19.76], [2.07, 6.22, 19.94], [2.07, 6.22, 21.76], [2.07, 6.22, 23.59], [4.15, 8.29, 23.77], [2.1, 6.22, 26.27], [4.04, 0.05, 26.3], [0.11, 4.38, 28.08], [4.62, 7.5, 29.74], [1.93, 7.02, 30.52], [4.16, 8.29, 6.71], [6.23, 2.07, 7.1], [6.22, 2.07, 8.91], [6.21, 2.08, 10.72], [8.29, 4.14, 10.87], [6.22, 2.07, 13.3], [8.29, 4.15, 13.48], [4.15, 0.0, 15.31], [4.15, 0.0, 17.13], [6.22, 2.07, 17.31], [4.15, 0.0, 19.76], [6.22, 2.07, 19.94], [6.22, 2.07, 21.76], [6.22, 2.07, 23.59], [8.29, 4.15, 23.77], [6.24, 2.07, 26.26], [8.17, 4.1, 26.3], [4.25, 8.04, 28.08], [0.51, 4.95, 29.73], [6.07, 1.32, 30.51], [4.16, 4.14, 6.71], [6.23, 6.22, 7.1], [6.22, 6.22, 8.91], [6.21, 6.22, 10.72], [8.29, 8.29, 10.87], [6.22, 6.22, 13.3], [8.29, 8.29, 13.48], [4.15, 4.15, 15.31], [4.15, 4.15, 17.13], [6.22, 6.22, 17.31], [4.15, 4.15, 19.76], [6.22, 6.22, 19.94], [6.22, 6.22, 21.76], [6.22, 6.22, 23.59], [8.29, 8.29, 23.77], [6.25, 6.21, 26.27], [8.18, 8.25, 26.3], [4.24, 3.91, 28.08], [0.47, 0.83, 29.73], [6.06, 5.46, 30.53], [6.09, 3.89, 47.05], [3.6, 4.72, 46.5], [6.09, 3.89, 44.33], [3.6, 4.72, 43.71], [4.43, 3.06, 42.15], [5.26, 5.55, 41.46], [4.43, 3.06, 39.39], [5.26, 5.55, 38.7], [6.09, 3.89, 37.14], [3.6, 4.72, 36.5], [6.08, 3.89, 34.39], [3.6, 4.72, 33.71], [2.77, 2.23, 47.05], [0.29, 3.06, 46.5], [2.77, 2.23, 44.33], [0.29, 3.06, 43.71], [1.11, 1.4, 42.15], [1.94, 3.89, 41.46], [1.12, 1.4, 39.39], [1.94, 3.89, 38.7], [2.77, 2.24, 37.15], [0.29, 3.06, 36.52], [2.76, 2.24, 34.4], [0.26, 3.06, 33.76], [7.75, 0.57, 47.05], [5.26, 1.4, 46.5], [7.75, 0.57, 44.33], [5.26, 1.4, 43.71], [6.09, 8.04, 42.15], [6.92, 2.23, 41.46], [6.09, 8.04, 39.39], [6.92, 2.23, 38.7], [7.75, 0.58, 37.14], [5.26, 1.4, 36.53], [7.75, 0.57, 34.37], [5.25, 1.4, 33.81], [4.43, 7.2, 47.05], [1.94, 8.03, 46.5], [4.43, 7.21, 44.33], [1.94, 8.04, 43.71], [2.77, 6.38, 42.15], [3.6, 0.58, 41.46], [2.77, 6.38, 39.39], [3.6, 0.57, 38.7], [4.43, 7.21, 37.14], [1.95, 8.04, 36.52], [4.43, 7.2, 34.35], [1.95, 8.05, 33.8], [1.11, 5.54, 47.05], [6.92, 6.37, 46.5], [1.12, 5.55, 44.33], [6.92, 6.38, 43.71], [7.75, 4.72, 42.15], [0.28, 7.21, 41.46], [7.75, 4.72, 39.39], [0.29, 7.21, 38.7], [1.12, 5.55, 37.14], [6.92, 6.38, 36.51], [1.12, 5.54, 34.37], [6.93, 6.38, 33.77]], "relaxed_positions_A": [[0.01, 8.29, 6.71], [2.08, 2.07, 7.1], [2.08, 2.07, 8.91], [2.07, 2.08, 10.72], [4.14, 4.14, 10.87], [2.07, 2.07, 13.3], [4.15, 4.15, 13.48], [0.0, 0.0, 15.31], [0.0, 0.0, 17.13], [2.07, 2.07, 17.31], [0.0, 0.0, 19.76], [2.07, 2.07, 19.94], [2.07, 2.07, 21.76], [2.07, 2.07, 23.59], [4.15, 4.15, 23.77], [2.1, 2.07, 26.29], [4.04, 4.19, 26.31], [0.1, 0.21, 28.11], [4.62, 3.37, 29.76], [1.94, 2.82, 30.6], [0.01, 4.14, 6.71], [2.08, 6.22, 7.1], [2.08, 6.22, 8.91], [2.07, 6.22, 10.72], [4.14, 8.29, 10.87], [2.07, 6.22, 13.3], [4.15, 8.29, 13.48], [0.0, 4.15, 15.31], [0.0, 4.15, 17.13], [2.07, 6.22, 17.31], [0.0, 4.15, 19.76], [2.07, 6.22, 19.94], [2.07, 6.22, 21.76], [2.07, 6.22, 23.59], [4.15, 8.29, 23.77], [2.09, 6.22, 26.29], [4.05, 0.04, 26.33], [0.1, 4.34, 28.12], [4.64, 7.52, 29.79], [1.95, 6.96, 30.55], [4.16, 8.29, 6.71], [6.23, 2.07, 7.1], [6.22, 2.07, 8.91], [6.21, 2.08, 10.72], [8.29, 4.14, 10.87], [6.22, 2.07, 13.3], [8.29, 4.15, 13.48], [4.15, 0.0, 15.31], [4.15, 0.0, 17.13], [6.22, 2.07, 17.31], [4.15, 0.0, 19.76], [6.22, 2.07, 19.94], [6.22, 2.07, 21.76], [6.22, 2.07, 23.59], [8.29, 4.15, 23.77], [6.24, 2.07, 26.29], [8.19, 4.09, 26.32], [4.24, 8.07, 28.13], [0.5, 4.87, 29.78], [6.1, 1.32, 30.53], [4.16, 4.14, 6.71], [6.23, 6.22, 7.1], [6.22, 6.22, 8.91], [6.21, 6.22, 10.72], [8.29, 8.29, 10.87], [6.22, 6.22, 13.3], [8.29, 8.29, 13.48], [4.15, 4.15, 15.31], [4.15, 4.15, 17.13], [6.22, 6.22, 17.31], [4.15, 4.15, 19.76], [6.22, 6.22, 19.94], [6.22, 6.22, 21.76], [6.22, 6.22, 23.59], [8.29, 8.29, 23.77], [6.24, 6.21, 26.29], [8.19, 8.24, 26.32], [4.23, 3.93, 28.11], [0.49, 0.74, 29.77], [6.08, 5.44, 30.55], [6.08, 3.91, 47.07], [3.59, 4.73, 46.53], [6.08, 3.91, 44.36], [3.59, 4.74, 43.74], [4.42, 3.08, 42.18], [5.25, 5.57, 41.49], [4.42, 3.08, 39.42], [5.25, 5.57, 38.73], [6.08, 3.91, 37.17], [3.59, 4.73, 36.51], [6.08, 3.91, 34.39], [3.6, 4.73, 33.74], [2.76, 2.25, 47.07], [0.28, 3.08, 46.53], [2.77, 2.25, 44.36], [0.28, 3.08, 43.74], [1.11, 1.42, 42.18], [1.93, 3.91, 41.49], [1.11, 1.42, 39.42], [1.94, 3.91, 38.73], [2.76, 2.25, 37.17], [0.28, 3.08, 36.53], [2.76, 2.25, 34.41], [0.26, 3.08, 33.79], [7.74, 0.59, 47.07], [5.25, 1.42, 46.53], [7.74, 0.59, 44.36], [5.25, 1.42, 43.74], [6.08, 8.06, 42.18], [6.91, 2.25, 41.49], [6.08, 8.06, 39.42], [6.91, 2.25, 38.73], [7.74, 0.59, 37.16], [5.25, 1.43, 36.54], [7.73, 0.59, 34.35], [5.23, 1.43, 33.84], [4.42, 7.22, 47.07], [1.94, 8.05, 46.53], [4.42, 7.23, 44.36], [1.94, 8.06, 43.74], [2.76, 6.4, 42.18], [3.59, 0.59, 41.49], [2.76, 6.4, 39.42], [3.59, 0.59, 38.73], [4.42, 7.22, 37.15], [1.94, 8.06, 36.54], [4.42, 7.22, 34.33], [1.94, 8.07, 33.83], [1.11, 5.56, 47.07], [6.91, 6.39, 46.53], [1.11, 5.57, 44.36], [6.91, 6.4, 43.74], [7.74, 4.74, 42.18], [0.28, 7.23, 41.49], [7.74, 4.74, 39.42], [0.28, 7.23, 38.73], [1.11, 5.57, 37.16], [6.91, 6.39, 36.53], [1.12, 5.57, 34.36], [6.93, 6.4, 33.8]], "largest_force_eV_per_A": 0.024}, "notes_on_the_results": {"warnings": ["Alone, the slab of Ba₂ZnN₂ has states deep in its gap, as a face that isn't fully reconstructed does. Its bare levels, the dipole and the work may therefore be far from a real surface's, and so may the line-up where the crystals hardly bond.", "The Fermi level has reached r²SCAN's own valence band, whose carriers hold it back, so the barriers are less sure. The edges are read just behind the relaxed atoms."]}, "run_times": ["structure search with the learned potential PET-MAD and D3 (140 atoms): 254 s on 16 vCPUs (AMD EPYC).", "r²SCAN+rVV10 potentials and edges of a bulk crystal in our DFT code (5 atoms): 5 s on 16 vCPUs (AMD EPYC).", "HSE06 band edges of a bulk crystal in our DFT code (5 atoms): 9 s on 16 vCPUs (Intel Xeon).", "r²SCAN+rVV10 relaxation of a slab in our DFT code, 2 runs (80 to 140 atoms): 510 to 1,835 s each on 16 vCPUs (Intel Xeon).", "r²SCAN+rVV10 single point of a slab in our DFT code, 2 runs (80 to 140 atoms): 918 to 2,110 s each on 16 vCPUs (Intel Xeon).", "r²SCAN+rVV10 relaxation of a slab in our DFT code (60 atoms): 68 s on 16 vCPUs (Intel Xeon).", "r²SCAN+rVV10 single point of a slab in our DFT code (60 atoms): 70 s on 16 vCPUs (Intel Xeon)."]}